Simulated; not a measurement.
{"formula": "RaCu3O4", "space_group": "Cmmm", "property": "effective masses", "method": {"name": "r²SCAN without spin–orbit coupling or phonons, as the bare bands' conductivity masses, averaged over each edge's carriers at 300 K", "program": "The DFT code and BoltzTraP2 26.3.1", "known_error": "We have no test on magnets, whose masses depend strongly on the functional."}, "notes": ["A carrier's mass is the harmonic mean over directions.", "The distance to the next band is the least at one k-point, among the states within 0.1 eV of the edge.", "The moments are held in their order, which a real crystal may have lost at 300 K. Another order, even of nearly the same energy, can halve or double a heavy mass.", "Values are capped at 50 mₑ. A heavier mass is only rough, and the interpolation's noise can make it far too light.", "The remaining notes are on the crystal's structure and ground state.", "Nearly all the compounds of Ra from which the hull is built are copies of like elements' compounds, so a missing competing phase is likelier than usual.", "r²SCAN can choose the wrong magnetic order, or give one to a crystal that really has none."], "caution": "Some of these results are doubtful; see the notes after them.", "values": {"electron_mass_mₑ": 1.1, "electron_masses_by_direction_mₑ": {"along a": 0.36, "along b": "over 50", "along c": "over 50"}, "electron_density_of_states_mass_mₑ": 7.8, "effective_density_of_conduction_states_at_300_K_per_cm3": 5.5e+20, "distance_to_the_next_conduction_band_of_its_spin_eV": 0.05, "hole_mass_mₑ": 0.87, "hole_masses_by_direction_mₑ": {"along b": 0.49, "along a": 0.7, "along c": "over 50"}, "hole_density_of_states_mass_mₑ": 3.3, "effective_density_of_valence_states_at_300_K_per_cm3": 1.5e+20, "distance_to_the_next_valence_band_of_its_spin_eV": 0.66}, "structure": {"cell": {"a": 5.529, "b": 10.987, "c": 4.164}, "sites": [["Ra", "2a", 0, 0, 0], ["Cu", "2c", 0.5, 0, 0.5], ["Cu", "4j", 0, 0.2469, 0.5], ["O", "8q", 0.2409, 0.3713, 0.5]], "relaxed_in": "r²SCAN", "starting_structure": "a guess, made by putting other elements into another crystal's structure, with its cell estimated from like compounds, by learned potentials and a fit to DFT's volumes"}, "ground_state": {"method": "r²SCAN", "program": "dft", "energy_above_hull_meV_per_atom": 1, "magnetic_order": "antiferromagnetic", "kind_of_order_is_decided_in_this_method": false}, "notes_on_the_results": {"notes": ["Electrons: 0.36 mₑ along a, 100 along b and 450 along c, with a harmonic mean of 1.07. Their density-of-states mass, with all bands and valleys, is 7.83 mₑ. At the edge's own wavevector, the next band of its spin lies 0.10 eV higher. Among the states within 0.1 eV of the edge, that vertical distance falls to about 0.05 eV.", "Holes: 0.49 mₑ along b, 0.70 along a and 780 along c, with a harmonic mean of 0.87. Their density-of-states mass, with all bands and valleys, is 3.25 mₑ. At the edge's own wavevector, the next band of its spin lies 0.85 eV lower. Among the states within 0.1 eV of the edge, that vertical distance falls to about 0.66 eV.", "The gap of these bands, 0.64 eV, is well under HSE06's, 2.78, but HSE06 can overstate the gaps of such compounds, so either may be the nearer.", "The magnetic cell is twice as large as the crystal's primitive cell. That folds the bands, so the next band can be the same one, brought from another wavevector.", "The remaining notes are on the crystal's structure and ground state.", "The magnetic order is undecided, since the lowest states are too close to rank with confidence.", "The gap depends on the order: in r²SCAN and on the same k-points, another state, with a net moment of 1.0 μB per formula unit, has a gap that is 0.16 eV narrower.", "Without a U, the gap in r²SCAN of a compound with moments on an open d shell can be several times too narrow."]}, "run_times": {"this_property": ["r²SCAN single point with band energies, 6 runs (16 atoms, 180 k-points, spin-polarised): from 29 s (bands at 2 k-points) to 2.7 min (bands at 287 k-points) on 16 vCPUs, summing to 8.8 min.", "BoltzTraP2, band interpolation and Boltzmann transport (16 atoms, 8 bands, 566 irreducible k-points): 6 s on 4 vCPUs (Intel Xeon).", "Together these used 2.3 vCPU-hours."]}}